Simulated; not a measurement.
{"series": "Local modes of N_O in bixbyite In₂O₃, by charge", "what_changes": "the charge", "about": "These values are gathered from the members' own records, and the series may have further members that aren't given here. A pair of members is compared in the methods that have both. The methods disagree on it if two put it in opposite orders, each by more than any stated margin, and it's otherwise too close to tell if one is within that margin. Signs are counted likewise. A percentage is null where the mean size is within the margin. Agreement between methods doesn't show that they're right.", "quantities": [{"quantity": "the harmonic wavenumber of the highest local vibrational mode of the defect's light atoms and their neighbours, in cm⁻¹", "methods_and_checks": ["Plane-wave PAW DFT in VASP, by finite displacements, in cells of 64 to 224 sites. Each method relaxes the defect itself, on one fixed lattice. A mode counts as local only outside the host's phonon bands, so a defect with none may still vibrate faster than one whose mode lies in a gap between them. Another method's value is for the mode that is highest in r²SCAN, though it may not be that method's own highest. It's r²SCAN's value times their ratio, which may be from a smaller cell or fewer k-points. A small v is a vacancy. For modes of heavier atoms, r²SCAN passed a check against 45 measured lines in semiconductors, with none in an oxide. It found no mode for one. Its harmonic values of the rest were 2.0% off on average and 9% at worst, and its changes between defects in one host were 8% off, with the right sign in 269 of the 270 that were over 3%. HSE06 was about 2% off, and PBEsol and RPBE 3 to 4% too low."], "members": [{"member": "-1", "note": "In r²SCAN it lies 12% above the host's phonon bands. The light atom with the largest share is N (85%), which is nearest to In at 2.10 Å and In at 2.13 Å.", "r²SCAN": 702.0, "HSE06": 701.0, "PBEsol": 678.0, "RPBE": 699.0}, {"member": "0", "note": "In r²SCAN it lies 3% above the host's phonon bands, but so near them that the longest longitudinal optical waves, which the cell lacks, may reach it. The light atom with the largest share is N (63%), which is nearest to In at 2.13 Å and In at 2.18 Å.", "r²SCAN": 644.0, "HSE06": 646.0, "PBEsol": 621.0, "RPBE": 642.0}, {"member": "+2", "note": "In r²SCAN it lies 53% above the host's phonon bands. The light atom with the largest share is N (54%), which is nearest to O at 1.41 Å and In at 2.28 Å.", "r²SCAN": 958.0, "HSE06": 1063.0, "PBEsol": 966.0, "RPBE": 933.0}, {"member": "+3", "note": "In r²SCAN it lies 116% above the host's phonon bands. The light atom with the largest share is N (53%), which is nearest to O at 1.27 Å and In at 2.31 Å.", "r²SCAN": 1356.0, "HSE06": 1481.0, "PBEsol": 1342.0, "RPBE": 1304.0}], "agreement": {"margin": 10.0, "all methods": {"on_each_member's_sign": {"agree": 4, "disagree": 0}, "on_each_pair's_order": {"agree": 6, "disagree": 0}}, "HSE06 against r²SCAN": {"on_each_member's_sign": {"agree": 4, "disagree": 0}, "on_each_pair's_order": {"agree": 6, "disagree": 0}, "mean_difference": 57.8, "mean_absolute_difference_as_percent_of_the_mean_size": 6.4, "mean_absolute_difference_in_changes_between_members_as_percent_of_their_mean_size": 20.1}, "PBEsol against r²SCAN": {"on_each_member's_sign": {"agree": 4, "disagree": 0}, "on_each_pair's_order": {"agree": 6, "disagree": 0}, "mean_difference": -13.2, "mean_absolute_difference_as_percent_of_the_mean_size": 1.9, "mean_absolute_difference_in_changes_between_members_as_percent_of_their_mean_size": 4.4}, "RPBE against r²SCAN": {"on_each_member's_sign": {"agree": 4, "disagree": 0}, "on_each_pair's_order": {"agree": 6, "disagree": 0}, "mean_difference": -20.5, "mean_absolute_difference_as_percent_of_the_mean_size": 2.2, "mean_absolute_difference_in_changes_between_members_as_percent_of_their_mean_size": 7.2}}}]}